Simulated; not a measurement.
{"series": "OH replaced by Cl, on GaN(10-10), with one OH on each top Ga and one H on each top N", "what_changes": "the coverage", "about": "These values are gathered from the members' own records, and the series may have further members that aren't given here. A pair of members is compared in the methods that have both. The methods disagree on it if two put it in opposite orders, each by more than any stated margin, and it's otherwise too close to tell if one is within that margin. Signs are counted likewise. A percentage is null where the mean size is within the margin. Agreement between methods doesn't show that they're right.", "quantities": [{"quantity": "the mean energy of OH(surface) + HCl(g) → Cl(surface) + H₂O(g), in eV", "methods_and_checks": ["r²SCAN+rVV10, on the lowest structures that a search on learned potentials and DFT's relaxations found. A mean or a change counts from the starting surface. RPBE, rev-vdW-DF2 and HSE06 are single points on the r²SCAN+rVV10 structures and lattice, and of those only rev-vdW-DF2 has dispersion. The cell keeps the untreated lattice, so a modified layer can be strained. Energies have no zero-point, thermal or spin–orbit terms, and none is a barrier. These values haven't been checked against measurements."], "members": [{"member": "1.0 per nm², or 1/6 for each (1×1) cell of the unreconstructed face", "note": "The added atoms lie on the surface, and break none of its back bonds.", "r²SCAN+rVV10": -0.57, "RPBE": -0.45, "rev-vdW-DF2": -0.53, "HSE06": -0.55}, {"member": "2.0 per nm², or 1/3 for each (1×1) cell of the unreconstructed face", "note": "The added atoms lie on the surface, and break none of its back bonds.", "r²SCAN+rVV10": -0.55, "RPBE": -0.44, "rev-vdW-DF2": -0.52, "HSE06": -0.53}, {"member": "4.1 per nm², or 2/3 for each (1×1) cell of the unreconstructed face", "note": "The added atoms lie on the surface, and break none of its back bonds.", "r²SCAN+rVV10": -0.5, "RPBE": -0.39, "rev-vdW-DF2": -0.47, "HSE06": -0.48}, {"member": "6.1 per nm², or 1 for each (1×1) cell of the unreconstructed face", "note": "The added atoms lie on the surface, and break none of its back bonds.", "r²SCAN+rVV10": -0.43, "RPBE": -0.33, "rev-vdW-DF2": -0.41, "HSE06": -0.42}], "agreement": {"margin": 0.03, "all methods": {"on_each_member's_sign": {"agree": 4, "disagree": 0}, "on_each_pair's_order": {"agree": 5, "disagree": 0, "too_close_to_tell": 1}}, "RPBE against r²SCAN+rVV10": {"on_each_member's_sign": {"agree": 4, "disagree": 0}, "on_each_pair's_order": {"agree": 5, "disagree": 0, "too_close_to_tell": 1}, "mean_difference": 0.11, "mean_absolute_difference_as_percent_of_the_mean_size": 21.5, "mean_absolute_difference_in_changes_between_members_as_percent_of_their_mean_size": 12.8}, "rev-vdW-DF2 against r²SCAN+rVV10": {"on_each_member's_sign": {"agree": 4, "disagree": 0}, "on_each_pair's_order": {"agree": 5, "disagree": 0, "too_close_to_tell": 1}, "mean_difference": 0.03, "mean_absolute_difference_as_percent_of_the_mean_size": 5.9, "mean_absolute_difference_in_changes_between_members_as_percent_of_their_mean_size": 12.8}, "HSE06 against r²SCAN+rVV10": {"on_each_member's_sign": {"agree": 4, "disagree": 0}, "on_each_pair's_order": {"agree": 5, "disagree": 0, "too_close_to_tell": 1}, "mean_difference": 0.0175, "mean_absolute_difference_as_percent_of_the_mean_size": 3.4, "mean_absolute_difference_in_changes_between_members_as_percent_of_their_mean_size": 6.4}}}, {"quantity": "the rise of the vacuum level over the slab's inside, in eV", "methods_and_checks": ["r²SCAN+rVV10, on the lowest structures that a search on learned potentials and DFT's relaxations found. A mean or a change counts from the starting surface. RPBE, rev-vdW-DF2 and HSE06 are single points on the r²SCAN+rVV10 structures and lattice, and of those only rev-vdW-DF2 has dispersion. The cell keeps the untreated lattice, so a modified layer can be strained. Energies have no zero-point, thermal or spin–orbit terms, and none is a barrier. These values haven't been checked against measurements."], "members": [{"member": "1.0 per nm², or 1/6 for each (1×1) cell of the unreconstructed face", "r²SCAN+rVV10": 0.26, "RPBE": 0.26, "rev-vdW-DF2": 0.25, "HSE06": 0.26}, {"member": "2.0 per nm², or 1/3 for each (1×1) cell of the unreconstructed face", "r²SCAN+rVV10": 0.52, "RPBE": 0.51, "rev-vdW-DF2": 0.49, "HSE06": 0.52}, {"member": "4.1 per nm², or 2/3 for each (1×1) cell of the unreconstructed face", "r²SCAN+rVV10": 0.94, "RPBE": 0.92, "rev-vdW-DF2": 0.89, "HSE06": 0.94}, {"member": "6.1 per nm², or 1 for each (1×1) cell of the unreconstructed face", "r²SCAN+rVV10": 1.25, "RPBE": 1.22, "rev-vdW-DF2": 1.18, "HSE06": 1.25}], "agreement": {"margin": 0.03, "all methods": {"on_each_member's_sign": {"agree": 4, "disagree": 0}, "on_each_pair's_order": {"agree": 6, "disagree": 0}}, "RPBE against r²SCAN+rVV10": {"on_each_member's_sign": {"agree": 4, "disagree": 0}, "on_each_pair's_order": {"agree": 6, "disagree": 0}, "mean_difference": -0.015, "mean_absolute_difference_as_percent_of_the_mean_size": 2.0, "mean_absolute_difference_in_changes_between_members_as_percent_of_their_mean_size": 2.9}, "rev-vdW-DF2 against r²SCAN+rVV10": {"on_each_member's_sign": {"agree": 4, "disagree": 0}, "on_each_pair's_order": {"agree": 6, "disagree": 0}, "mean_difference": -0.04, "mean_absolute_difference_as_percent_of_the_mean_size": 5.4, "mean_absolute_difference_in_changes_between_members_as_percent_of_their_mean_size": 5.9}, "HSE06 against r²SCAN+rVV10": {"on_each_member's_sign": {"agree": 4, "disagree": 0}, "on_each_pair's_order": {"agree": 6, "disagree": 0}, "mean_difference": 0.0, "mean_absolute_difference_as_percent_of_the_mean_size": 0.0, "mean_absolute_difference_in_changes_between_members_as_percent_of_their_mean_size": 0.0}}}, {"quantity": "the energy to take off GaCl₃(g), in eV", "methods_and_checks": ["r²SCAN+rVV10. Each value is one local removal from the lowest structure that a search found, with ligands from within 5 Å. What stays behind was only relaxed, so a value is an upper bound, and can jump by several eV between members with the atom that was within reach and how well its hole heals. All the methods share those structures, so their agreement doesn't make such a jump a trend in etching. None has been checked against a measurement. RPBE, rev-vdW-DF2 and HSE06 are single points on the r²SCAN+rVV10 structures and lattice, and of those only rev-vdW-DF2 has dispersion. The cell keeps the untreated lattice, so a modified layer can be strained. Energies have no zero-point, thermal or spin–orbit terms, and none is a barrier."], "members": [{"member": "4.1 per nm², or 2/3 for each (1×1) cell of the unreconstructed face", "note": "Bonds cut: 3 Ga–N and 2 Ga–Cl. It had 1 of its 3 ligands, and took 2 from other atoms.", "r²SCAN+rVV10": 6.44, "RPBE": 4.05, "rev-vdW-DF2": 5.8, "HSE06": 5.46}, {"member": "6.1 per nm², or 1 for each (1×1) cell of the unreconstructed face", "note": "Bonds cut: 3 Ga–N and 2 Ga–Cl. It had 1 of its 3 ligands, and took 2 from other atoms.", "r²SCAN+rVV10": 6.16, "RPBE": 3.78, "rev-vdW-DF2": 5.61, "HSE06": 5.2}], "agreement": {"margin": 0.03, "all methods": {"on_each_member's_sign": {"agree": 2, "disagree": 0}, "on_each_pair's_order": {"agree": 1, "disagree": 0}}, "RPBE against r²SCAN+rVV10": {"on_each_member's_sign": {"agree": 2, "disagree": 0}, "on_each_pair's_order": {"agree": 1, "disagree": 0}, "mean_difference": -2.39, "mean_absolute_difference_as_percent_of_the_mean_size": 37.9, "mean_absolute_difference_in_changes_between_members_as_percent_of_their_mean_size": 3.6}, "rev-vdW-DF2 against r²SCAN+rVV10": {"on_each_member's_sign": {"agree": 2, "disagree": 0}, "on_each_pair's_order": {"agree": 1, "disagree": 0}, "mean_difference": -0.595, "mean_absolute_difference_as_percent_of_the_mean_size": 9.4, "mean_absolute_difference_in_changes_between_members_as_percent_of_their_mean_size": 32.1}, "HSE06 against r²SCAN+rVV10": {"on_each_member's_sign": {"agree": 2, "disagree": 0}, "on_each_pair's_order": {"agree": 1, "disagree": 0}, "mean_difference": -0.97, "mean_absolute_difference_as_percent_of_the_mean_size": 15.4, "mean_absolute_difference_in_changes_between_members_as_percent_of_their_mean_size": 7.1}}}]}